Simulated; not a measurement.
{"series": "Mo clusters on monolayer MoS₂", "what_changes": "the number of atoms", "about": "These values are gathered from the members' own records, and the series may have further members that aren't given here. A pair of members is compared in the methods that have both. The methods disagree on it if two put it in opposite orders, each by more than any stated margin, and it's otherwise too close to tell if one is within that margin. Signs are counted likewise. A percentage is null where the mean size is within the margin. Agreement between methods doesn't show that they're right.", "quantities": [{"quantity": "heaped less flat, for the whole cluster (positive if flat is lower), in eV", "methods_and_checks": ["Slab DFT in our DFT code, on the lowest flat and heaped clusters that a search with learned potentials and DFT found. Each semilocal method relaxed those, and any hybrid's or VASP's values are single points. A positive binding is a gain. One that breaks or much stretches a bond of the slab counts as reacted, and is used only where no other was found, or where most clusters react. A cluster is heaped if an atom sits on top of others, or stands over 1.2 Å above one and clearly further from the slab, so an upright one counts. Any other is called flat, and can be tilted, puckered or even three-dimensional. Either may be a saddle. This method missed our own marks against measurements. In r²SCAN+rVV10, dimers' binding on metals had a median error of 47% (0.09 eV; always guessing the measured median gives 34%), too strong in 6 of 14, with the right sign in 10 of 11 changes over 0.1 eV. Lone atoms' binding, nearly all on metals, had a median error of 26% (0.53 eV; always guessing the measured median gives 15%), too strong in 21 of 26, with the right sign in 48 of 62 changes over 0.1 eV. Whether the flat cluster of six is the lower gave the observed wetting in 50 of 59 pairs, and wrongly said 'wets' in 9 and 'does not wet' in 0, while guessing that metals alone are wetted gets 50. No nitride, silica or passivated face was among these. The search can miss a form's lowest cluster, and the slab, its mesh or a sheet's cell can be too small. A search of twice the effort from another seed, on 25 random pairs whose surface mostly stays intact, ended over 0.1 eV lower for 8 of 129 structures and as much higher for 1 (by at most 1.2 eV, or 11% of that one's binding against free atoms). It found 6 forms that the first hadn't, and missed 3. With a denser mesh (and a metal one layer thicker) or a wider sheet, the binding per atom of 12 clusters of four against free atoms moved by at most 0.09 eV (2%). Heaped less flat moved by at most 0.11 eV (10% of its mean size), but for one case whose new search missed the lowest heap, by 2.0 eV."], "members": [{"member": "2 atoms", "note": "A reacted structure lies 2.8 eV lower in r²SCAN+rVV10. Its own record lists doubts.", "r²SCAN+rVV10": 0.22, "PBEsol": 0.4, "rev-vdW-DF2": 0.37, "HSE06+D3(BJ)": 0.24}, {"member": "3 atoms", "note": "Its flat form's atoms differ in height by 1.0 Å, so that form isn't a level layer. Its own record lists doubts.", "r²SCAN+rVV10": 0.32, "PBEsol": 0.29, "rev-vdW-DF2": 0.14}, {"member": "4 atoms", "note": "Its flat form's atoms differ in height by 0.9 Å, so that form isn't a level layer. A reacted structure lies 2.9 eV lower in r²SCAN+rVV10. Its own record lists doubts.", "r²SCAN+rVV10": -0.64, "PBEsol": -0.76, "rev-vdW-DF2": -0.74, "HSE06+D3(BJ)": -0.16}, {"member": "5 atoms", "note": "Its flat form's atoms differ in height by 1.1 Å, so that form isn't a level layer. A reacted structure lies 0.9 eV lower in r²SCAN+rVV10. Its own record lists doubts.", "r²SCAN+rVV10": -1.64, "PBEsol": -1.69, "rev-vdW-DF2": -1.67}, {"member": "6 atoms", "note": "Its own record lists doubts.", "r²SCAN+rVV10": -2.48, "PBEsol": -2.82, "rev-vdW-DF2": -2.29, "HSE06+D3(BJ)": -1.86}], "agreement": {"margin": 0.05, "all methods": {"on_each_member's_sign": {"agree": 5, "disagree": 0}, "on_each_pair's_order": {"agree": 9, "disagree": 1}}, "PBEsol against r²SCAN+rVV10": {"on_each_member's_sign": {"agree": 5, "disagree": 0}, "on_each_pair's_order": {"agree": 9, "disagree": 1}, "mean_difference": -0.072, "mean_absolute_difference_as_percent_of_the_mean_size": 13.6, "mean_absolute_difference_in_changes_between_members_as_percent_of_their_mean_size": 15.1}, "rev-vdW-DF2 against r²SCAN+rVV10": {"on_each_member's_sign": {"agree": 5, "disagree": 0}, "on_each_pair's_order": {"agree": 9, "disagree": 1}, "mean_difference": 0.006, "mean_absolute_difference_as_percent_of_the_mean_size": 12.3, "mean_absolute_difference_in_changes_between_members_as_percent_of_their_mean_size": 13.3}, "HSE06+D3(BJ) against r²SCAN+rVV10": {"on_each_member's_sign": {"agree": 3, "disagree": 0}, "on_each_pair's_order": {"agree": 3, "disagree": 0}, "mean_difference": 0.373, "mean_absolute_difference_as_percent_of_the_mean_size": 33.5, "mean_absolute_difference_in_changes_between_members_as_percent_of_their_mean_size": 22.2}}}, {"quantity": "binding of the last atom, against a lone adatom, in eV", "methods_and_checks": ["Slab DFT in our DFT code, on the lowest flat and heaped clusters that a search with learned potentials and DFT found. Each semilocal method relaxed those, and any hybrid's or VASP's values are single points. A positive binding is a gain. One that breaks or much stretches a bond of the slab counts as reacted, and is used only where no other was found, or where most clusters react. A cluster is heaped if an atom sits on top of others, or stands over 1.2 Å above one and clearly further from the slab, so an upright one counts. Any other is called flat, and can be tilted, puckered or even three-dimensional. Either may be a saddle. This method missed our own marks against measurements. In r²SCAN+rVV10, dimers' binding on metals had a median error of 47% (0.09 eV; always guessing the measured median gives 34%), too strong in 6 of 14, with the right sign in 10 of 11 changes over 0.1 eV. Lone atoms' binding, nearly all on metals, had a median error of 26% (0.53 eV; always guessing the measured median gives 15%), too strong in 21 of 26, with the right sign in 48 of 62 changes over 0.1 eV. Whether the flat cluster of six is the lower gave the observed wetting in 50 of 59 pairs, and wrongly said 'wets' in 9 and 'does not wet' in 0, while guessing that metals alone are wetted gets 50. No nitride, silica or passivated face was among these. The search can miss a form's lowest cluster, and the slab, its mesh or a sheet's cell can be too small. A search of twice the effort from another seed, on 25 random pairs whose surface mostly stays intact, ended over 0.1 eV lower for 8 of 129 structures and as much higher for 1 (by at most 1.2 eV, or 11% of that one's binding against free atoms). It found 6 forms that the first hadn't, and missed 3. With a denser mesh (and a metal one layer thicker) or a wider sheet, the binding per atom of 12 clusters of four against free atoms moved by at most 0.09 eV (2%). Heaped less flat moved by at most 0.11 eV (10% of its mean size), but for one case whose new search missed the lowest heap, by 2.0 eV."], "members": [{"member": "2 atoms", "note": "A reacted structure lies 2.8 eV lower in r²SCAN+rVV10. Its own record lists doubts.", "r²SCAN+rVV10": 1.81, "HSE06+D3(BJ)": 1.41}, {"member": "3 atoms", "note": "Its flat form's atoms differ in height by 1.0 Å, so that form isn't a level layer. Its own record lists doubts.", "r²SCAN+rVV10": 2.41}, {"member": "4 atoms", "note": "Its flat form's atoms differ in height by 0.9 Å, so that form isn't a level layer. A reacted structure lies 2.9 eV lower in r²SCAN+rVV10. Its own record lists doubts.", "r²SCAN+rVV10": 3.04}, {"member": "5 atoms", "note": "Its flat form's atoms differ in height by 1.1 Å, so that form isn't a level layer. A reacted structure lies 0.9 eV lower in r²SCAN+rVV10. Its own record lists doubts.", "r²SCAN+rVV10": 2.93}, {"member": "6 atoms", "note": "Its own record lists doubts.", "r²SCAN+rVV10": 3.5}]}, {"quantity": "energy per atom over the bulk metal, in eV", "methods_and_checks": ["Slab DFT in our DFT code, on the lowest flat and heaped clusters that a search with learned potentials and DFT found. Each semilocal method relaxed those, and any hybrid's or VASP's values are single points. A positive binding is a gain. One that breaks or much stretches a bond of the slab counts as reacted, and is used only where no other was found, or where most clusters react. A cluster is heaped if an atom sits on top of others, or stands over 1.2 Å above one and clearly further from the slab, so an upright one counts. Any other is called flat, and can be tilted, puckered or even three-dimensional. Either may be a saddle. This method missed our own marks against measurements. In r²SCAN+rVV10, dimers' binding on metals had a median error of 47% (0.09 eV; always guessing the measured median gives 34%), too strong in 6 of 14, with the right sign in 10 of 11 changes over 0.1 eV. Lone atoms' binding, nearly all on metals, had a median error of 26% (0.53 eV; always guessing the measured median gives 15%), too strong in 21 of 26, with the right sign in 48 of 62 changes over 0.1 eV. Whether the flat cluster of six is the lower gave the observed wetting in 50 of 59 pairs, and wrongly said 'wets' in 9 and 'does not wet' in 0, while guessing that metals alone are wetted gets 50. No nitride, silica or passivated face was among these. The search can miss a form's lowest cluster, and the slab, its mesh or a sheet's cell can be too small. A search of twice the effort from another seed, on 25 random pairs whose surface mostly stays intact, ended over 0.1 eV lower for 8 of 129 structures and as much higher for 1 (by at most 1.2 eV, or 11% of that one's binding against free atoms). It found 6 forms that the first hadn't, and missed 3. With a denser mesh (and a metal one layer thicker) or a wider sheet, the binding per atom of 12 clusters of four against free atoms moved by at most 0.09 eV (2%). Heaped less flat moved by at most 0.11 eV (10% of its mean size), but for one case whose new search missed the lowest heap, by 2.0 eV."], "members": [{"member": "2 atoms", "note": "A reacted structure lies 2.8 eV lower in r²SCAN+rVV10. Its own record lists doubts.", "r²SCAN+rVV10": 3.93, "PBEsol": 4.0, "rev-vdW-DF2": 3.76}, {"member": "3 atoms", "note": "Its flat form's atoms differ in height by 1.0 Å, so that form isn't a level layer. Its own record lists doubts.", "r²SCAN+rVV10": 3.42, "PBEsol": 3.39, "rev-vdW-DF2": 3.28}, {"member": "4 atoms", "note": "Its flat form's atoms differ in height by 0.9 Å, so that form isn't a level layer. A reacted structure lies 2.9 eV lower in r²SCAN+rVV10. Its own record lists doubts.", "r²SCAN+rVV10": 3.01, "PBEsol": 2.92, "rev-vdW-DF2": 2.84}, {"member": "5 atoms", "note": "Its flat form's atoms differ in height by 1.1 Å, so that form isn't a level layer. A reacted structure lies 0.9 eV lower in r²SCAN+rVV10. Its own record lists doubts.", "r²SCAN+rVV10": 2.79, "PBEsol": 2.71, "rev-vdW-DF2": 2.65}, {"member": "6 atoms", "note": "Its own record lists doubts.", "r²SCAN+rVV10": 2.55, "PBEsol": 2.47, "rev-vdW-DF2": 2.42}], "agreement": {"margin": 0.04, "all methods": {"on_each_member's_sign": {"agree": 5, "disagree": 0}, "on_each_pair's_order": {"agree": 10, "disagree": 0}}, "PBEsol against r²SCAN+rVV10": {"on_each_member's_sign": {"agree": 5, "disagree": 0}, "on_each_pair's_order": {"agree": 10, "disagree": 0}, "mean_difference": -0.042, "mean_absolute_difference_as_percent_of_the_mean_size": 2.2, "mean_absolute_difference_in_changes_between_members_as_percent_of_their_mean_size": 10.9}, "rev-vdW-DF2 against r²SCAN+rVV10": {"on_each_member's_sign": {"agree": 5, "disagree": 0}, "on_each_pair's_order": {"agree": 10, "disagree": 0}, "mean_difference": -0.15, "mean_absolute_difference_as_percent_of_the_mean_size": 4.8, "mean_absolute_difference_in_changes_between_members_as_percent_of_their_mean_size": 3.2}}}]}